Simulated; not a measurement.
{"series": "Adsorption of light diatomic gases on bare amorphous InGaZnO₄", "what_changes": "the molecule", "about": "These values are gathered from the members' own records, and the series may have further members that aren't given here. A pair of members is compared in the methods that have both. The methods disagree on it if two put it in opposite orders, each by more than any stated margin, and it's otherwise too close to tell if one is within that margin. Signs are counted likewise. A percentage is null where the mean size is within the margin. Agreement between methods doesn't show that they're right.", "quantities": [{"quantity": "adsorption energy, in eV", "methods_and_checks": ["Plane-wave PAW DFT, with one adsorbate in a periodic slab's cell. A learned potential proposed the poses, r²SCAN+rVV10 relaxed the best, and the other functionals took its lowest structure, which they relaxed again on metals and left as it was elsewhere, so another form may be lower in them. Each value is for the lowest structure found in which the adsorbate stays whole, counted from the clean slab and the free adsorbate, and is negative for binding. A member that reacted in every start, or in effect in its lowest structure, is missing. Reactions weren't searched for and no barrier was calculated, so a member with no remark on a lower product may be only metastable too. Members can also differ in their cell, as each one's coverage shows, and unlike surfaces in their slab's thickness and in how fully they're ended."], "members": [{"member": "H2", "note": "0.9 per nm²; H partly bonded to the surface's Zn at 2.16 Å; its class is unchecked against measurements", "r²SCAN+rVV10": -0.23, "rev-vdW-DF2": -0.15, "RPBE-D3": -0.17, "HSE06-D3": -0.22, "ωB97M-V": -0.21}, {"member": "N2", "note": "0.9 per nm²; N bonded to the surface's Zn at 2.27 Å; its class is unchecked against measurements", "r²SCAN+rVV10": -0.38, "rev-vdW-DF2": -0.27, "RPBE-D3": -0.24, "HSE06-D3": -0.34, "ωB97M-V": -0.35}, {"member": "CO", "note": "0.9 per nm²; C bonded to the surface's O at 1.34 Å, with 1 Ga–O bond of the slab opened; its class is unchecked against measurements", "r²SCAN+rVV10": -1.13, "rev-vdW-DF2": -1.07, "RPBE-D3": -0.9, "HSE06-D3": -1.15, "ωB97M-V": -0.7}, {"member": "NO", "note": "0.9 per nm²; N bonded to the surface's O at 1.35 Å, with 1 Ga–O bond of the slab opened, reaching below the outermost atoms; its class is unchecked against measurements", "r²SCAN+rVV10": -0.48, "rev-vdW-DF2": -0.3, "RPBE-D3": 0.02, "HSE06-D3": -0.33, "ωB97M-V": -0.27}, {"member": "O2", "note": "0.9 per nm²; O partly bonded to the surface's Zn at 2.38 Å; its class is unchecked against measurements", "r²SCAN+rVV10": -0.3, "rev-vdW-DF2": -0.19, "RPBE-D3": -0.15, "HSE06-D3": -0.17, "ωB97M-V": -0.23}], "agreement": {"margin": 0.05, "all methods": {"on_each_member's_sign": {"agree": 4, "disagree": 0, "too_close_to_tell": 1}, "on_each_pair's_order": {"agree": 6, "disagree": 3, "too_close_to_tell": 1}}, "rev-vdW-DF2 against r²SCAN+rVV10": {"on_each_member's_sign": {"agree": 5, "disagree": 0}, "on_each_pair's_order": {"agree": 8, "disagree": 0, "too_close_to_tell": 2}, "mean_difference": 0.108, "mean_absolute_difference_as_percent_of_the_mean_size": 21.4, "mean_absolute_difference_in_changes_between_members_as_percent_of_their_mean_size": 13.6}, "RPBE-D3 against r²SCAN+rVV10": {"on_each_member's_sign": {"agree": 4, "disagree": 0, "too_close_to_tell": 1}, "on_each_pair's_order": {"agree": 6, "disagree": 3, "too_close_to_tell": 1}, "mean_difference": 0.216, "mean_absolute_difference_as_percent_of_the_mean_size": 42.9, "mean_absolute_difference_in_changes_between_members_as_percent_of_their_mean_size": 49.0}, "HSE06-D3 against r²SCAN+rVV10": {"on_each_member's_sign": {"agree": 5, "disagree": 0}, "on_each_pair's_order": {"agree": 8, "disagree": 0, "too_close_to_tell": 2}, "mean_difference": 0.062, "mean_absolute_difference_as_percent_of_the_mean_size": 13.9, "mean_absolute_difference_in_changes_between_members_as_percent_of_their_mean_size": 23.2}, "ωB97M-V against r²SCAN+rVV10": {"on_each_member's_sign": {"agree": 5, "disagree": 0}, "on_each_pair's_order": {"agree": 7, "disagree": 1, "too_close_to_tell": 2}, "mean_difference": 0.152, "mean_absolute_difference_as_percent_of_the_mean_size": 30.2, "mean_absolute_difference_in_changes_between_members_as_percent_of_their_mean_size": 50.5}}}]}